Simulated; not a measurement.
{"formula": "Hf2Ni3Au", "space_group": "P4mm", "property": "orbital make-up of the electronic states", "method": {"name": "r²SCAN, with Löwdin's projections of the states", "program": "our DFT code", "known_error": "In our tests on 61 crystals, our DFT code and VASP agreed within 0.05 eV on a centre and 1 point on a share nine times in ten, but another choice of orbitals often changes a share by 10 to 60% of itself, and typically moves a centre by 0.1 eV, or by 0.3 for an early metal's d and 0.7 for a metal's p."}, "notes": ["Our DFT code projects the states on free atoms' orbitals, made orthogonal by Löwdin's method, and our own script averages over energy, so counts and shares are approximate.", "A shell's centre is the mean energy of the middle 80% of its filled states, over all its element's atoms, and its marks are the means around their 10% and 90% points. Its count includes its share of the bonds, so a formally empty shell has one too.", "Energies are from the Fermi level, and states are counted down to −12 eV, or −17 for Hf 5d. A shell may have gaps between its marks, so its centre is a mean and needn't be a level. Weight in a distant band can pull a mark far out, and the centre too.", "Densities of states are of both spins, and are converged to about 5%, except beside narrow peaks and in dips. Those at the Fermi level are averaged over about 0.1 eV, so beside a steep edge they take in its tail.", "The rest of the states lies in shells that aren't named, such as most elements' outer s, or in no orbital, as between the atoms. Most metals' empty p shells aren't projected on, so their neighbours' counts and shares take in part of that weight.", "These states are calculated without spin–orbit coupling, which would split Au 5d and Hf 5d."], "caution": "The crystal's structure or ground state is in some doubt; see the notes after the results.", "structure": {"cell": {"a": 3.292, "c": 8.32}, "sites": [["Hf", "1a", 0, 0, 0], ["Hf", "1b", 0.5, 0.5, 0.5331], ["Ni", "1a", 0, 0, 0.3732], ["Ni", "1a", 0, 0, 0.6896], ["Ni", "1b", 0.5, 0.5, 0.8518], ["Au", "1b", 0.5, 0.5, 0.1935]], "relaxed_in": "r²SCAN", "starting_structure": "a guess, made by putting other elements into a known structure and scaling its cell"}, "values": {"filled_shells": {"Hf 5d": {"electrons_per_atom": 3.2, "centre_eV": -2.57, "lower_mark_eV": -5.5, "upper_mark_eV": -0.5}, "Ni 3d": {"electrons_per_atom": 8.9, "centre_eV": -1.65, "lower_mark_eV": -3.0, "upper_mark_eV": -0.7}, "Au 5d": {"electrons_per_atom": 9.5, "centre_eV": -5.31, "lower_mark_eV": -6.2, "upper_mark_eV": -3.2}}, "states_at_the_fermi_level_per_eV_per_atom": 0.37, "mean_states_per_eV_per_atom_in_ranges_from_the_fermi_level": {"−1.5 to 0 eV": 1.71, "−0.3 to 0 eV": 0.56, "0 to 0.3 eV": 0.33, "0 to 1.5 eV": 0.33}, "shares_at_the_fermi_level_percent": {"Ni 3d": 38, "Hf 5d": 33, "Au 5d": 1, "the rest": 28}, "states_at_the_fermi_level_per_eV_per_atom_of_its_element": {"Hf 5d": 0.37, "Ni 3d": 0.28, "Au 5d": 0.032}}, "ground_state": {"method": "r²SCAN", "program": "our DFT code", "energy_above_hull_meV_per_atom": 81, "magnetic_order": "none"}, "notes_on_the_results": {"notes": ["Within 1.5 eV of the Fermi level the density of states, per eV and atom and averaged over about 0.1 eV, is highest (2.95) at −1.00 eV. It stays above half of that from −1.93 to −0.58 eV, which reaches beyond those 1.5 eV. Within 1.5 eV of the Fermi level it is lowest (0.26) at +0.95 eV.", "The remaining notes are on the crystal's structure and ground state.", "The crystal's relaxation moved far from the starting structure."]}, "run_times": {"this_property": ["Our DFT code, r²SCAN single point with density of states (6 atoms, 605 k-points, 3,200-point k-mesh for the density of states): 88 s on 4 vCPUs (AMD EPYC)."]}}